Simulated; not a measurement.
{"title": "Re dissolved in ordered TiTaN₂", "series": ["Guests in ordered TiTaN₂, between the sites", "Guests in ordered TiTaN₂, on the Ta site", "Guests in ordered TiTaN₂, on the Ti site", "Re in conducting nitrides, between the sites", "Re in conducting nitrides, on a metal's site"], "method": "Plane-wave PAW DFT in our DFT code, in a neutral periodic cell of the ideal crystal, of fixed size, at 0 K, with no zero-point energy or spin–orbit coupling. The learned potential PET-OMat-S 1.0 proposed starting structures, and gives none of the values. r²SCAN relaxed them with quicker settings: a 2×2×2 k-mesh, a smearing of 0.2 eV, coarser grids, larger cores for a host's late metals, and plane waves that fade out around 390 eV. r²SCAN's energies are single points at those structures, on a 6×6×6 mesh (interpolated from a coarser one) with that cutoff at 510 eV and a search for lower electronic and magnetic states, and are extrapolated from a smearing of 0.1 eV to none. PBEsol, RPBE and optB86b-vdW gave single points on the coarse mesh, with spin only where r²SCAN has moments and with those structures stretched to each one's own lattice, and take r²SCAN's correction for the mesh. Tantalum has 13 valence electrons.", "definitions": "A solution energy is that of putting one guest atom in the crystal, and is positive where that costs energy. The guest comes from hexagonal close-packed Re. A removed host atom joins its own pure element (hexagonal close-packed Ti; body-centred cubic Ta; N₂ gas), so energies for different sites aren't for one equilibrium. A relaxation volume is by how much the defect would swell the crystal at a fixed shape (which the bulk modulus also assumes), from the cell's pressure. The strain energy is roughly what that swelling would take off the solution energy, and hasn't been taken off.", "known_errors": "These solution energies haven't been checked against measurements. In tests, a final mesh 1.6 times as dense moved 9 solution energies by 0.03 eV on average (0.9% of their size, and 0.06 eV at most). Cells of twice the size moved 15 solution energies by 0.05 eV on average (1.4% of their size, and 0.19 eV at most). VASP in our DFT code's place moved 9 solution energies by 0.01 eV on average (0.3% of their size, and 0.03 eV at most).", "host": {"name": "ordered TiTaN₂", "structure": "rock salt with its two metals in the γ-LiFeO₂ order, as a model of the random alloy", "space_group": "I4_1/amd (141)", "r²SCAN lattice constants, Å": [4.319, 4.319, 8.647], "r²SCAN bulk modulus, GPa": 322, "supercell": "128 sites, at least 12.22 Å from their images", "formation energy, eV per atom": {"r²SCAN": -1.5, "PBEsol": -1.53, "RPBE": -1.12, "optB86b-vdW": -1.53}, "r²SCAN mean Bader charges, e": {"Ti": 1.74, "Ta": 2.06, "N": -1.9}}, "sites": {"on the Ti site": {"solution energy, eV": {"against pure Ti": {"r²SCAN": 4.8, "PBEsol": 5.18, "RPBE": 4.81, "optB86b-vdW": 5.05}}, "agreement": "r²SCAN, PBEsol, RPBE and optB86b-vdW put it from 4.80 to 5.18 eV, a spread of 8% of r²SCAN's value.", "in r²SCAN": {"guest's nearest atoms' distances, Å": {"N": [2.15, 2.15, 2.16, 2.2, 2.22, 2.23], "Ta": [2.73, 2.75]}, "guest's Bader charge, e": 1.13, "guest's Bader volume, Å³": 12.5, "guest's moment, μB": 0.0, "relaxation volume, Å³": 2.9, "those distances in the perfect crystal, Å": {"N": [2.14, 2.14, 2.16, 2.16, 2.16, 2.16]}, "guest's distance from the site, Å": 0.26, "largest move of a host atom, Å": 0.18, "strain energy of the fixed cell, eV": 0.01, "atoms around the guest (x y z from it, Å)": "N 0.19 -0.25 -2.12; N 0.19 2.14 0.18; N -2.14 -0.29 0.06; N 0.18 -0.19 2.19; N 2.21 -0.16 0.11; N 0.14 -2.22 0.08; Ta -1.95 1.91 0.12; Ta 0.16 1.91 -1.98; Ti -1.95 -0.17 -2.00; Ta -1.98 -0.11 2.19; Ti 0.18 2.00 2.29; Ta 2.35 2.02 0.10; Ti 2.36 -0.24 -2.07; Ta -2.03 -2.46 0.17; Ta 0.17 -2.41 -2.12; Ta 2.35 -0.24 2.33; Ti 0.13 -2.42 2.27; Ta 2.35 -2.34 0.07"}}, "on the Ta site": {"solution energy, eV": {"against pure Ta": {"r²SCAN": 3.05, "PBEsol": 3.62, "RPBE": 3.23, "optB86b-vdW": 3.43}}, "agreement": "r²SCAN, PBEsol, RPBE and optB86b-vdW put it from 3.05 to 3.62 eV, a spread of 19% of r²SCAN's value.", "in r²SCAN": {"guest's nearest atoms' distances, Å": {"N": [2.14, 2.14, 2.15, 2.2, 2.21, 2.24], "Ti": [2.72, 2.74], "Ta": [2.75]}, "guest's Bader charge, e": 1.16, "guest's Bader volume, Å³": 12.6, "guest's moment, μB": 0.0, "relaxation volume, Å³": 0.7, "those distances in the perfect crystal, Å": {"N": [2.16, 2.16, 2.16, 2.16, 2.19, 2.19]}, "guest's distance from the site, Å": 0.24, "largest move of a host atom, Å": 0.14, "strain energy of the fixed cell, eV": 0.0, "atoms around the guest (x y z from it, Å)": "N -2.12 0.21 -0.14; N 0.17 -2.12 -0.21; N 0.20 0.17 2.13; N 0.14 2.20 -0.14; N 2.20 0.13 -0.13; N 0.14 0.16 -2.23; Ti -1.92 -1.92 -0.15; Ti -1.93 0.16 1.94; Ta 0.14 -1.93 1.95; Ta 0.12 2.29 1.98; Ta -1.98 0.07 -2.30; Ti 2.34 0.17 1.95; Ti 2.30 -2.02 -0.16; Ti 0.10 -2.02 -2.32; Ti -2.03 2.37 -0.19; Ta 2.30 0.13 -2.28; Ti 2.33 2.29 -0.14; Ti 0.15 2.40 -2.22; N -2.04 -2.01 1.99"}}, "added, as an interstitial": {"solution energy, eV": {"r²SCAN": 8.64, "PBEsol": 9.51, "RPBE": 8.64, "optB86b-vdW": 9.1}, "agreement": "r²SCAN, PBEsol, RPBE and optB86b-vdW put it from 8.64 to 9.51 eV, a spread of 10% of r²SCAN's value.", "in r²SCAN": {"form": "The guest lies off the sites, 0.99 Å from the nearest. Empty or shared site: Ti (1.0 Å from the guest). An atom of Ti (2.2 Å from the guest) lies off the sites, 1.95 Å from an atom of N.", "guest's nearest atoms' distances, Å": {"N": [2.01, 2.01, 2.04], "Ti": [2.24, 2.49], "Ta": [2.54, 2.54]}, "guest's Bader charge, e": 0.0, "guest's Bader volume, Å³": 14.4, "guest's moment, μB": 0.0, "relaxation volume, Å³": 24.7, "atoms around the guest (x y z from it, Å)": "N 0.55 -0.49 -1.87; N -1.90 -0.48 0.47; N 0.52 1.90 0.54; Ti 1.27 -1.30 1.31; Ti -1.71 -0.59 -1.71; Ta -1.72 1.75 0.64; Ta 0.66 1.76 -1.72; N -1.62 1.70 -1.65; Ta -1.41 -2.57 0.58; Ta -1.42 -0.56 2.58; Ta 0.57 -2.58 -1.42; Ti 2.61 -0.55 -1.39; Ti 0.56 1.45 2.59; Ta 2.61 1.44 0.56; N 0.70 -0.64 3.05; N 3.07 -0.68 0.69; N 0.71 -3.07 0.70", "strain energy of the fixed cell, eV": 0.47}}}, "run_times": ["r²SCAN relaxation of the perfect supercell, in our DFT code (128 atoms): 82 s on 16 vCPUs (AMD EPYC).", "r²SCAN single points at the full cutoff, on the fine mesh with a search for lower electronic states, and on the coarse mesh, in our DFT code (128 atoms): 733 s on 32 vCPUs (AMD EPYC).", "single points in PBEsol, RPBE, optB86b-vdW, in our DFT code (128 atoms): 118 s on 8 vCPUs (AMD EPYC).", "relaxations of a reference crystal or molecule in each functional, in our DFT code, 10 runs (1 to 8 atoms): 5 to 110 s each on 8 vCPUs (AMD EPYC).", "a search for single sites' forms with the learned potential PET-OMat-S 1.0, which only proposes structures, 2 runs (128 atoms): 84 to 105 s each on 4 vCPUs (AMD EPYC, Intel Xeon).", "r²SCAN relaxations of one site, in our DFT code, 2 runs (128 atoms): 450 to 511 s each on 8 vCPUs (AMD EPYC 9755).", "r²SCAN single points at the full cutoff, on the fine mesh with a search for lower electronic states, and on the coarse mesh, in our DFT code, 5 runs (128 to 129 atoms): 47 to 65 s each on one H100.", "single points in PBEsol, RPBE, optB86b-vdW, in our DFT code, 3 runs (128 to 129 atoms): 11 to 24 s each on one H100.", "a search for forms and paths with the learned potential PET-OMat-S 1.0, which only proposes structures (129 atoms): 1,127 s on 8 vCPUs (AMD EPYC).", "a stretch of the search for the lowest path, which is many r²SCAN relaxations and elastic bands, in our DFT code (129 atoms): 222 s on one H100."]}